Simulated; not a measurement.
{"material": "amorphous Mg₅₂Al₃₅Si₁₃ oxide", "family": "silicate, aluminate and oxynitride glasses", "design": {"Al": 35, "Mg": 52, "Sr": 0, "La": 0, "Y": 0, "Sc": 0, "Ta": 0, "Ti": 0, "nitrogen": 0}, "nominal_atomic_percent": {"Mg": 22.56, "Al": 15.18, "Si": 5.64, "O": 56.62}, "method": "One small cell of this glass, which a learned potential quenched from the melt. r²SCAN in the DFT code relaxed the atoms without spin, in a cell whose volume the potential had set, and HSE06 was run on the result. A gap lies between a cell's highest filled and lowest empty levels at Γ, so tail and defect states count. The formation energy is from the elements' crystals and O₂ and N₂ molecules, with no correction. The quench is many orders of magnitude faster than any real melt's, and the glass has no hydrogen or pores, so a deposited film may be denser or lighter. This composition may crystallise or unmix when it is really melted.", "check_against_measurements": "None of these values has been checked against measurements.", "atoms_in_the_cell": {"Al": 12, "Mg": 18, "O": 46, "Si": 5}, "shows_crystalline_order": false, "formation_energy_ev_per_atom": -2.962, "r2scan_gap_ev": 3.258, "hse06_gap_ev": 4.302, "relaxation": {"converged": true, "steps": 5, "energy_change_ev": -0.059, "largest_force_left_ev_per_angstrom": 0.038}, "structure_from_the_learned_potential": {"cubic_cell_side_angstrom": 9.874, "positions_angstrom": {"Al": [[4.19, 4.303, 2.297], [2.89, 8.149, 5.506], [9.693, 1.272, 7.362], [3.562, 5.59, 9.71], [9.49, 3.367, 4.449], [6.628, 4.347, 0.265], [1.448, 7.743, 0.758], [4.926, 2.806, 6.48], [6.299, 8.81, 0.29], [8.844, 9.005, 9.24], [8.441, 5.93, 6.065], [6.35, 6.451, 2.222]], "Mg": [[7.828, 1.17, 5.018], [5.115, 0.207, 4.884], [3.765, 8.336, 2.409], [1.527, 5.25, 7.2], [7.045, 8.444, 7.234], [1.067, 0.155, 3.615], [6.594, 3.519, 3.99], [1.478, 0.627, 0.454], [8.822, 5.963, 9.329], [8.245, 1.135, 2.057], [2.481, 0.758, 6.475], [6.245, 1.356, 9.128], [3.055, 2.633, 8.911], [3.975, 8.098, 8.159], [1.008, 4.531, 1.332], [8.991, 5.927, 2.545], [4.348, 5.675, 4.743], [0.437, 7.981, 6.715]], "O": [[4.999, 2.71, 2.446], [8.174, 4.542, 5.075], [5.539, 5.241, 3.225], [8.503, 1.958, 8.427], [1.212, 4.075, 5.577], [9.008, 7.456, 5.24], [5.706, 9.188, 8.511], [1.486, 1.359, 8.072], [5.437, 0.53, 0.911], [8.987, 9.432, 7.461], [1.49, 9.248, 5.391], [3.297, 2.412, 5.834], [4.989, 4.7, 0.619], [7.727, 7.652, 9.143], [3.334, 4.189, 3.955], [5.999, 1.976, 5.366], [8.908, 9.613, 3.523], [6.809, 6.556, 6.577], [0.093, 4.38, 3.033], [2.825, 5.063, 1.471], [2.607, 4.509, 8.664], [3.968, 9.302, 6.341], [5.175, 4.582, 6.293], [1.498, 2.09, 3.894], [9.413, 1.92, 5.788], [7.49, 5.519, 1.247], [4.762, 6.283, 8.302], [4.16, 0.306, 3.143], [6.949, 9.161, 5.145], [0.66, 8.866, 9.53], [3.095, 1.686, 0.87], [9.586, 6.114, 7.402], [3.748, 7.431, 4.187], [0.276, 6.486, 1.041], [9.579, 4.119, 9.715], [5.485, 7.739, 1.456], [6.929, 4.726, 8.444], [8.121, 2.393, 3.533], [4.875, 2.351, 8.144], [7.801, 9.812, 0.528], [2.982, 7.329, 9.845], [7.345, 2.763, 0.564], [7.598, 7.273, 3.182], [1.843, 8.962, 2.016], [2.321, 7.069, 6.755], [9.801, 1.734, 0.923]], "Si": [[8.106, 8.39, 4.241], [2.307, 3.206, 4.734], [4.382, 1.318, 1.856], [5.895, 5.516, 7.472], [8.902, 2.679, 9.819]]}}, "structure_relaxed_by_dft": {"cubic_cell_side_angstrom": 9.874, "positions_angstrom": {"Al": [[4.17, 4.312, 2.284], [2.881, 8.138, 5.518], [9.691, 1.268, 7.36], [3.559, 5.602, 9.707], [9.492, 3.365, 4.43], [6.62, 4.341, 0.268], [1.447, 7.742, 0.759], [4.919, 2.802, 6.488], [6.324, 8.811, 0.3], [8.863, 8.985, 9.249], [8.434, 5.915, 6.053], [6.345, 6.451, 2.208]], "Mg": [[7.823, 1.18, 5.027], [5.1, 0.199, 4.902], [3.764, 8.346, 2.427], [1.51, 5.227, 7.202], [7.07, 8.425, 7.261], [1.071, 0.152, 3.627], [6.589, 3.524, 3.976], [1.477, 0.636, 0.46], [8.813, 5.95, 9.314], [8.261, 1.134, 2.052], [2.465, 0.768, 6.468], [6.279, 1.358, 9.124], [3.07, 2.645, 8.907], [3.992, 8.118, 8.17], [1.002, 4.546, 1.327], [9.004, 5.934, 2.534], [4.333, 5.669, 4.744], [0.435, 7.973, 6.699]], "O": [[4.986, 2.72, 2.452], [8.164, 4.528, 5.066], [5.531, 5.246, 3.218], [8.492, 1.929, 8.439], [1.193, 4.071, 5.57], [9.005, 7.449, 5.23], [5.737, 9.201, 8.522], [1.488, 1.352, 8.072], [5.462, 0.547, 0.914], [8.982, 9.418, 7.467], [1.494, 9.244, 5.388], [3.288, 2.422, 5.849], [4.976, 4.682, 0.605], [7.738, 7.645, 9.148], [3.319, 4.19, 3.952], [5.988, 1.978, 5.364], [8.917, 9.608, 3.534], [6.809, 6.557, 6.576], [0.091, 4.382, 3.025], [2.82, 5.109, 1.476], [2.603, 4.515, 8.664], [3.947, 9.294, 6.366], [5.174, 4.58, 6.303], [1.49, 2.082, 3.913], [9.408, 1.921, 5.793], [7.49, 5.517, 1.244], [4.767, 6.303, 8.297], [4.174, 0.305, 3.139], [6.95, 9.163, 5.147], [0.681, 8.874, 9.524], [3.109, 1.671, 0.859], [9.574, 6.114, 7.391], [3.762, 7.443, 4.204], [0.274, 6.486, 1.02], [9.583, 4.12, 9.685], [5.477, 7.743, 1.454], [6.933, 4.744, 8.451], [8.103, 2.381, 3.524], [4.878, 2.325, 8.145], [7.828, 9.795, 0.54], [2.989, 7.354, 9.838], [7.347, 2.763, 0.563], [7.593, 7.279, 3.17], [1.851, 8.958, 2.025], [2.297, 7.054, 6.748], [9.804, 1.756, 0.927]], "Si": [[8.106, 8.387, 4.237], [2.298, 3.206, 4.74], [4.394, 1.321, 1.856], [5.899, 5.522, 7.474], [8.903, 2.686, 9.814]]}}, "run_times": ["a learned potential's quench at 7 K/ps in LAMMPS, 4 melts to a run, 4 runs (399 to 403 atoms): 3,732 to 5,650 s each on 4 vCPUs (AMD EPYC, Intel Xeon).", "a learned potential's quench of 6 small cells in LAMMPS (81 atoms): 307 s on 4 vCPUs (Intel Xeon).", "r²SCAN relaxation, 6 runs (78 to 81 atoms): 10 to 44 s each on 16 vCPUs (AMD EPYC, Intel Xeon).", "r²SCAN single point, 6 runs (78 to 81 atoms): 6 to 17 s each on 16 vCPUs (AMD EPYC, Intel Xeon).", "HSE06 single point, 6 runs (78 to 81 atoms): 13 to 25 s each on 16 vCPUs (AMD EPYC, Intel Xeon)."]}